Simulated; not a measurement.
{"formula": "Sr4RhGe", "space_group": "C2/c", "property": "magnetic ground state among collinear orders", "method": {"name": "r²SCAN", "program": "dft", "known_error": "On metals with no moment on V to Ni or in an f shell in our tests, it told rightly whether a magnet has a net moment or is an antiferromagnet in 4 of 7, gave moments to 7 of 18 that have no magnetic order, and made weak magnets' moments several times too large. Its competing phases and elements may have used any of our builds. Put on one zero, their energies agreed within 0.13 meV per atom in nine of ten, but about one magnetic run in fifty ended in another state."}, "notes": ["The moments are spins alone, and a site's is that within a sphere whose radius is about 0.4 of its atom's shortest bond.", "A label such as Sr1 counts that element's sites, in the structure's order."], "caution": "Some of these results are doubtful; see the notes after them.", "structure": {"cell": {"a": 9.809, "b": 14.318, "c": 6.916, "beta": 122.71}, "sites": [["Sr", "8f", 0.1223, 0.1751, 0.0869], ["Sr", "8f", 0.207, 0.4428, 0.2761], ["Rh", "4e", 0, 0.0019, 0.25], ["Ge", "4e", 0, 0.6361, 0.25]], "relaxed_in": "r²SCAN", "starting_structure": "a guess, made by putting other elements into a known structure and scaling its cell"}, "values": {"magnetic_order": "antiferromagnetic", "kind_of_order_is_decided_in_this_method": true, "net_moment_μB_per_formula_unit": 0.0, "site_moments_μB": {"Sr1": [0.02, -0.02], "Sr2": [0.01, -0.01], "Rh": [0.01, -0.01], "Ge": [0.04, -0.04]}, "list_of_orders": [{"order": "spins opposed in half of the Sr1–Sr2 pairs at 3.61 Å, all of the Sr2–Sr2 pairs at 3.88 Å and none of the Sr1–Sr1 pairs at 3.92 Å", "energy_meV_per_magnetic_atom": -15.0}, {"order": "spins opposed in all of the Sr2–Sr2 pairs at 3.88 Å and all of the Sr1–Sr1 pairs at 3.92 Å", "energy_meV_per_magnetic_atom": -14.3}, {"order": "the ground state's order (spins opposed in all of the Ge–Ge pairs at 5.21 Å)", "energy_meV_per_magnetic_atom": -11.9}, {"order": "parallel spins", "energy_meV_per_magnetic_atom": 0}]}, "ground_state": {"method": "r²SCAN", "program": "dft", "energy_above_hull_meV_per_atom": null}, "notes_on_the_results": {"notes": ["By their coarse meshes of k-points, the list's energies can be several meV off.", "Spins are opposed in all of the Ge–Ge pairs at 5.21 Å and in none at 5.32 Å. Each spin is spread over several atoms or lies between them. The spin density's absolute value adds up to 0.79 μB per formula unit, and the moments within atomic spheres, without their signs, to 0.10. The state that counts as parallel spins has a net moment of 0.59 μB per formula unit. DFT often gives a metal weak moments that the real one lacks, so this one's may not be real.", "This is the lowest state found from 17 collinear starts. The list's distances and energies, per Ge, are from rougher runs with fewer k-points, on the structure relaxed from parallel spins. With the full k-points, and relaxed only where that promised a gain, this state lies 17.3 meV per Ge below parallel spins. Relaxing this order promised next to no gain, so its structure is the one to which the parallel start relaxed. Most of the moment lies outside the spheres of the atoms that count as magnetic, so these energies aren't couplings between those atoms' spins. The list leaves out the starts that lost their opposed spins, or that were compared only on other k-points, and some higher states. With the full k-points, the start that is lowest in the list ends 4.4 meV per Ge above this order, before either is relaxed. On the structure relaxed from parallel spins, this order lies 17.3 meV per Ge below them with the full k-points, and 16.6 below them with a finer mesh.", "Another opposed order of its spins, which wasn't relaxed, may lie as low, and would have somewhat different moments and bands."]}}